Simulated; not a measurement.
{"material": "F-43m LuNiSb(100) on Cmce Ba₂PdF₆(100)", "family": "junctions of semiconductors and insulators", "design": {"substrate": "Ba2PdF6", "film": "LuNiSb", "fit": 1}, "method": "One abrupt interface between two stoichiometric slabs in vacuum, at 0 K, with the film strained to the substrate. Each crystal was relaxed beforehand in r²SCAN+rVV10 in VASP. The learned potential PET-MAD ranked its faces and endings, and with D3 chose the arrangement, and but for a ferromagnet set the film's thinning and inner displacements and each slab's far face, which DFT holds as they are. r²SCAN+rVV10 in our DFT code (PAW, 480 eV, dipole correction) relaxed up to 6 Å on each side of the interface, and the same atoms of each slab alone, for up to three pairs of endings. The values are those of the pair with the highest work of separation less what its two cuts cost in the potential. Band edges are those of the unstrained bulk crystals in HSE06, plus any spin–orbit shift from r²SCAN in VASP, lined up by the atoms' potentials in each slab's middle, and followed to the interface along any field there.", "check_against_measurements": {"summary": "The valence offsets were compared with published measurements on 103 pairs, whatever face was measured, and the conduction offsets on 40, many of them derived from measured gaps. They were 0.91 and 0.93 eV off (root mean square). Half of the valence offsets were within 0.38 eV, but 19 missed by over 1 eV, and the worst by 3.9 eV. Sorted afterwards, those with a face that is said to be made neutral by a partly filled plane, or with a warning of a field, did no better than predicting no change, and those with a gap of over 6 eV were about 1.2 eV off. The work and the dipole are unchecked. About a fifth of the library was added after this comparison: most of its magnets, ordered alloys and semimetals, every crystal of over 24 atoms, and those with Pr, Nd or a noble gas.", "properties": {"valence offset": {"bar": "missed, with a mean error in a change of 0.92 eV, against a bar of 0.35 and 1.76 for predicting no change", "least_change_taken_as_resolved": "0.95 eV"}, "conduction offset": {"bar": "missed, with a mean error in a change of 0.70 eV, against a bar of 0.35 and 1.42 for predicting no change", "least_change_taken_as_resolved": "0.95 eV"}}}, "warnings": ["LuNiSb's bare levels, and so the dipole, are those of its partly filled plane, and may be far from a real surface's.", "The 4f electrons of Lu are held in the core, as for a trivalent atom.", "Nothing tests whether the two crystals would react, or whether this interface could be grown. Other faces, endings or oxygen contents can give very different values."], "caution": "Some of these results are doubtful; see the notes after them.", "substrate": {"formula": "Ba2PdF6", "space_group": "Cmce", "lattice_lengths_A": [17.05, 6.141, 6.14], "face": "(100)", "cells_in_the_ending": 1, "outer_planes_before_relaxing": "F₂, Ba₂ at 1.5 Å, F₄ at 2.9 Å", "hse06_gap_eV": 4.02, "spin_orbit_coupling_included": true, "bare_ionisation_energy_eV": 7.62, "bare_electron_affinity_eV": 3.6}, "film": {"formula": "LuNiSb", "space_group": "F-43m", "lattice_lengths_A": [6.199, 6.199, 6.199], "face": "(100)", "cells_in_the_ending": 2, "outer_planes_before_relaxing": "Ni, Lu₂Sb₂ at 1.5 Å", "hse06_gap_eV": 0.34, "spin_orbit_coupling_included": true, "bare_ionisation_energy_eV": 3.7, "bare_electron_affinity_eV": 3.35}, "fit": "2 cells of LuNiSb(100) on 1 of Ba₂PdF₆(100), with [001] along [001], in 37.7 Å² and 102 atoms; the film is strained by −0.9% and −0.9% in the plane and +0.7% along its normal", "values": {"valence_offset_eV": 2.95, "conduction_offset_eV": -0.73, "work_of_separation_J_per_m2": 1.7, "shortest_distance_across_A": 2.1, "interface_dipole_eV": -0.98, "alignment": "straddling (type I), with the lower conduction edge in LuNiSb and the higher valence edge in LuNiSb"}, "standard_errors": {}, "definitions": {"valence_offset_eV": "The film's valence edge less the substrate's.", "conduction_offset_eV": "The film's conduction edge less the substrate's.", "work_of_separation_J_per_m2": "The energy to part the interface into two relaxed slabs, with the film still strained.", "shortest_distance_across_A": "The shortest distance between an atom of the substrate and one of the film.", "interface_dipole_eV": "How far joining raises the film's levels against the substrate's, from where a common vacuum level puts them."}, "search": ["the learned potential PET-MAD, with D3's dispersion, relaxed 32 placings, and has a work of separation of 1.69 J/m² for this one", "Ba₂PdF₆ ends, before relaxing and in one cell of its face, in F₂, Ba₂ at 1.5 Å, F₄ at 2.9 Å", "LuNiSb(100) is made neutral by a partly filled outer plane, and ends, before relaxing and in 2 cells of its face, in Ni, Lu₂Sb₂ at 1.5 Å"], "other_endings": [], "bonding": "shortest distance across 2.10 Å (Lu–F, the film's atom first); contacts within 1.17 times their covalent radii and 0.7 Å of both atoms' shortest: Lu–F 5.3 per nm² at 2.10–2.11 Å, Sb–Ba 5.3 per nm² at 3.99 Å", "structure": {"cell_A": [[6.14, 0.0, 0.0], [0.0, 6.141, 0.0], [0.0, 0.0, 64.0]], "symbols": "F F Ba Ba F F F F Pd Pd F F F F Ba Ba F F F F Ba Ba F F F F Pd Pd F F F F Ba Ba F F F F Ba Ba F F F F Pd Pd F F F F Ba Ba F F Ni Lu Sb Lu Sb Ni Ni Lu Sb Lu Sb Ni Ni Lu Sb Lu Sb Ni Ni Lu Sb Lu Sb Ni Ni Lu Sb Lu Sb Ni Ni Lu Sb Lu Sb Ni Ni Lu Sb Lu Sb Ni Ni Lu Sb Lu Sb Ni", "substrate_atoms": 54, "positions_from_the_learned_potential_A": [[4.66, 4.65, 6.84], [1.49, 1.49, 6.84], [3.07, 6.14, 8.06], [0.01, 3.07, 8.06], [4.07, 4.06, 9.47], [5.14, 1.0, 9.41], [2.09, 2.08, 9.46], [1.0, 5.14, 9.4], [3.07, 3.07, 10.84], [0.0, 0.0, 10.81], [2.08, 2.09, 12.23], [0.99, 5.16, 12.23], [4.06, 4.05, 12.23], [5.15, 0.98, 12.23], [3.07, 0.0, 13.56], [0.0, 3.07, 13.56], [4.6, 1.57, 15.09], [1.53, 1.5, 15.09], [1.53, 4.57, 15.09], [4.6, 4.64, 15.09], [3.07, 3.07, 16.62], [0.0, 0.0, 16.62], [4.06, 0.98, 17.95], [5.15, 4.05, 17.95], [2.08, 5.16, 17.95], [0.99, 2.09, 17.95], [3.07, 0.0, 19.35], [0.0, 3.07, 19.35], [2.08, 5.16, 20.75], [0.99, 2.09, 20.75], [4.06, 0.98, 20.75], [5.15, 4.05, 20.75], [3.07, 3.07, 22.08], [0.0, 0.0, 22.08], [4.6, 4.64, 23.61], [1.53, 4.57, 23.61], [1.53, 1.5, 23.61], [4.6, 1.57, 23.61], [3.07, 0.0, 25.14], [0.0, 3.07, 25.14], [4.17, 4.17, 26.64], [5.15, 1.01, 26.56], [2.2, 2.2, 26.4], [0.99, 5.17, 26.56], [3.09, 3.1, 27.9], [0.02, 0.04, 27.94], [2.01, 2.04, 29.19], [1.04, 5.22, 29.4], [3.96, 3.99, 29.49], [5.2, 1.06, 29.4], [3.12, 0.09, 30.48], [0.06, 3.14, 30.48], [1.89, 1.91, 31.94], [5.19, 5.21, 31.88], [0.5, 0.54, 57.16], [2.08, 5.1, 55.91], [5.1, 5.14, 55.97], [5.07, 2.12, 55.91], [2.05, 2.08, 55.97], [0.51, 3.61, 54.35], [3.58, 0.54, 54.35], [2.04, 2.07, 52.81], [5.11, 2.08, 52.81], [5.11, 5.15, 52.81], [2.04, 5.14, 52.81], [0.5, 0.54, 51.26], [3.57, 3.61, 51.26], [2.04, 5.14, 49.7], [5.11, 5.14, 49.7], [5.11, 2.07, 49.7], [2.04, 2.07, 49.7], [0.5, 3.61, 48.14], [3.57, 0.54, 48.14], [2.04, 2.07, 46.58], [5.11, 2.07, 46.58], [5.11, 5.14, 46.58], [2.04, 5.14, 46.58], [0.5, 0.54, 45.02], [3.57, 3.61, 45.02], [2.04, 5.14, 43.46], [5.11, 5.14, 43.46], [5.11, 2.07, 43.46], [2.04, 2.07, 43.46], [0.5, 3.61, 41.9], [3.57, 0.54, 41.9], [2.04, 2.07, 40.34], [5.11, 2.07, 40.34], [5.11, 5.14, 40.34], [2.04, 5.14, 40.34], [0.5, 0.54, 38.78], [3.57, 3.61, 38.78], [2.04, 5.14, 37.22], [5.11, 5.14, 37.22], [5.11, 2.07, 37.23], [2.04, 2.06, 37.23], [0.5, 3.61, 35.68], [3.58, 0.53, 35.68], [1.96, 1.99, 34.07], [5.09, 2.08, 34.11], [5.19, 5.22, 34.02], [2.06, 5.11, 34.11], [3.56, 3.59, 32.88]], "relaxed_positions_A": [[4.66, 4.65, 6.84], [1.49, 1.49, 6.84], [3.07, 6.14, 8.06], [0.01, 3.07, 8.06], [4.07, 4.06, 9.47], [5.14, 1.0, 9.41], [2.09, 2.08, 9.46], [1.0, 5.14, 9.4], [3.07, 3.07, 10.84], [0.0, 0.0, 10.81], [2.08, 2.09, 12.23], [0.99, 5.16, 12.23], [4.06, 4.05, 12.23], [5.15, 0.98, 12.23], [3.07, 0.0, 13.56], [0.0, 3.07, 13.56], [4.6, 1.57, 15.09], [1.53, 1.5, 15.09], [1.53, 4.57, 15.09], [4.6, 4.64, 15.09], [3.07, 3.07, 16.62], [0.0, 0.0, 16.62], [4.06, 0.98, 17.95], [5.15, 4.05, 17.95], [2.08, 5.16, 17.95], [0.99, 2.09, 17.95], [3.07, 0.0, 19.35], [0.0, 3.07, 19.35], [2.08, 5.16, 20.75], [0.99, 2.09, 20.75], [4.06, 0.98, 20.75], [5.15, 4.05, 20.75], [3.07, 3.07, 22.08], [0.0, 0.0, 22.08], [4.6, 4.64, 23.61], [1.53, 4.57, 23.61], [1.53, 1.5, 23.61], [4.6, 1.57, 23.61], [3.07, 0.0, 25.14], [0.0, 3.07, 25.14], [4.22, 4.22, 26.66], [5.14, 1.02, 26.5], [2.25, 2.26, 26.31], [1.01, 5.15, 26.5], [3.11, 3.12, 27.89], [0.04, 0.06, 27.92], [1.98, 2.0, 29.13], [1.11, 5.24, 29.4], [3.92, 3.94, 29.57], [5.23, 1.12, 29.4], [3.17, 0.13, 30.47], [0.11, 3.19, 30.47], [1.89, 1.91, 31.94], [5.19, 5.21, 31.88], [0.49, 0.51, 57.13], [2.07, 5.08, 55.87], [5.09, 5.11, 55.94], [5.06, 2.09, 55.88], [2.04, 2.06, 55.94], [0.5, 3.58, 54.32], [3.56, 0.51, 54.32], [2.03, 2.04, 52.78], [5.1, 2.05, 52.78], [5.1, 5.12, 52.78], [2.03, 5.12, 52.78], [0.49, 0.51, 51.23], [3.56, 3.58, 51.23], [2.03, 5.12, 49.67], [5.1, 5.12, 49.67], [5.1, 2.05, 49.67], [2.03, 2.05, 49.67], [0.49, 3.58, 48.11], [3.56, 0.51, 48.11], [2.03, 2.05, 46.55], [5.1, 2.05, 46.55], [5.1, 5.12, 46.55], [2.03, 5.12, 46.55], [0.49, 0.51, 44.99], [3.56, 3.58, 44.99], [2.03, 5.12, 43.43], [5.1, 5.12, 43.43], [5.1, 2.05, 43.43], [2.03, 2.05, 43.43], [0.49, 3.58, 41.87], [3.56, 0.51, 41.87], [2.03, 2.05, 40.31], [5.1, 2.05, 40.31], [5.1, 5.12, 40.31], [2.03, 5.12, 40.31], [0.49, 0.51, 38.75], [3.56, 3.58, 38.75], [2.03, 5.11, 37.19], [5.1, 5.12, 37.19], [5.09, 2.05, 37.19], [2.02, 2.04, 37.2], [0.48, 3.58, 35.67], [3.56, 0.51, 35.67], [1.94, 1.96, 34.04], [5.06, 2.07, 34.11], [5.17, 5.19, 33.99], [2.05, 5.08, 34.11], [3.54, 3.56, 32.88]], "largest_force_eV_per_A": 0.039}, "notes_on_the_results": {"known_limit": "An outer plane is only partly filled on Ba₂PdF₆(100) (which keeps F₂ of a plane of F₄). Such a face's bare levels may be far from a real surface's, and so may the line-up where the crystals hardly bond. The comparison with measurements didn't count these among its partly filled polar planes. Where our DFT code holds a lanthanide's 4f shell in the core, it uses pslibrary's PAW files with an added f projector. That projector was set by agreement with VASP, so a repeat in VASP isn't wholly independent. Our DFT code often warns that a k-mesh, which is shifted off Γ, lacks the crystal's symmetry. For 107 bulk crystals with that warning, the HSE06 gaps were within 0.1 eV of VASP's. Its effect on the slabs is untested.", "warnings": ["The slab of LuNiSb carries a field, by which its levels are put 0.30 eV higher at the interface than in its middle. The values are less sure for that.", "The joined cell has next to no gap in r²SCAN, so the offsets depend on how the states there are filled."]}, "run_times": ["structure search with the learned potential PET-MAD and D3 (102 atoms): 291 s on 16 vCPUs (Intel Xeon).", "r²SCAN+rVV10 potentials and edges of a bulk crystal in our DFT code (18 atoms): 8 s on 16 vCPUs (AMD EPYC).", "HSE06 band edges of a bulk crystal in our DFT code (18 atoms): 13 s on 16 vCPUs (AMD EPYC).", "r²SCAN+rVV10 potentials and edges of a bulk crystal in our DFT code (3 atoms): 5 s on 16 vCPUs (AMD EPYC).", "HSE06 band edges of a bulk crystal in our DFT code (3 atoms): 75 s on 16 vCPUs (AMD EPYC).", "r²SCAN+rVV10 relaxation of a slab in our DFT code, 2 runs (48 to 102 atoms): 526 to 6,653 s each on 16 vCPUs (Intel Xeon).", "r²SCAN+rVV10 single point of a slab in our DFT code, 2 runs (48 to 102 atoms): 241 to 1,317 s each on 16 vCPUs (AMD EPYC, Intel Xeon).", "r²SCAN+rVV10 relaxation of a slab in our DFT code (54 atoms): 78 s on 16 vCPUs (AMD EPYC).", "r²SCAN+rVV10 single point of a slab in our DFT code (54 atoms): 57 s on 16 vCPUs (Intel Xeon)."]}